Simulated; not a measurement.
{"material": "I4/mmm WSi₂(001) on Pcca BiGaO₃(100)", "family": "metals on semiconductors and insulators", "design": {"substrate": "BiGaO3", "film": "WSi2", "fit": 1}, "method": "One abrupt interface between two stoichiometric slabs in vacuum, at 0 K, with the film strained to the substrate. Each crystal was relaxed beforehand in r²SCAN+rVV10 in VASP. The learned potential PET-MAD ranked its faces and endings, and with D3 chose the arrangement, and but for a ferromagnet set the film's thinning and inner displacements and each slab's far face, which DFT holds as they are. r²SCAN+rVV10 in our DFT code (PAW, 480 eV, dipole correction) relaxed up to 6 Å on each side of the interface, and the same atoms of each slab alone, for up to three pairs of endings. The values are those of the pair with the highest work of separation less what its two cuts cost in the potential. Band edges are those of the unstrained bulk crystals in HSE06, plus any spin–orbit shift from r²SCAN in VASP, lined up by the atoms' potentials in each slab's middle, and followed to the interface along any field there.", "check_against_measurements": {"summary": "The barriers were compared with published measurements on 249 pairs, whatever face was measured and with a pair's two barriers related by its measured gap, and were 0.45 eV off for electrons and 0.53 for holes (root mean square), with the largest misses on wide gaps. Their differences between two substrates under one metal beat predicting none, though for electrons only narrowly without the gaps of over 5 eV, but those between two metals on one substrate didn't: they were 0.44 eV off against 0.38, though 70% of those measured at 0.2 eV or more had the right sign. The works were compared with those of 62 pairs, mostly from liquid drops on ceramics or glass and then raised by 28% (the median by which the solid metals' calculated surface energies exceed their liquids' measured surface tensions), and were 0.76 J/m² too high on average, most of all on nitrides, SiC and diamond, and their differences were worse than predicting none (1.04 against 0.54 J/m²). The dipole is unchecked. Where two metals' barriers were calculated to differ by 0.65 eV or more, the measured difference was typically a third of that, so a ranking of metals is the calculation's, and may not hold in real contacts. The 25 electron barriers that were calculated at 0.6 eV or less, with 1.5 eV or more for holes, were 0.5 eV too low on average. About a fifth of the library was added after this comparison: most of its magnets, ordered alloys and semimetals, every crystal of over 24 atoms, and those with Pr, Nd or a noble gas. Eleven electron barriers with those metals, seven of them Cr's, were then 0.77 eV off, or 0.43 without Cr on BN, which was 2.2 eV too low. Three more were stopped unfinished.", "properties": {"electron barrier": {"bar": "missed, with an error in a change of substrate of 0.63 eV, against a bar of 0.40 and 1.31 for predicting no change", "least_change_taken_as_resolved": "0.65 eV"}, "hole barrier": {"bar": "missed, with an error in a change of substrate of 0.80 eV, against a bar of 0.40 and 1.71 for predicting no change", "least_change_taken_as_resolved": "0.8 eV"}}, "failed": {"a barrier's change between two metals on one substrate": "an error of 0.44 eV, against a bar of 0.40 and 0.38 for predicting no change", "work of separation": "an error in a change of 1.04 J/m², against a bar of 0.45 and 0.54 for predicting no change"}}, "known_limit": "An outer plane is only partly filled on BiGaO₃(100) (which keeps O of a plane of O₂). Such a face's bare levels may be far from a real surface's, and so may the line-up where the crystals hardly bond. Against measurements of liquid metals on crystals with a gap, this method's works of separation did worse than predicting no change. They are those of ideal, clean faces, and can be many times the measured ones, above all on diamond, SiC and nitrides.", "warnings": ["Nothing tests whether the two crystals would react, or whether this interface could be grown. Other faces, endings or oxygen contents can give very different values."], "caution": "Some of these results are doubtful; see the notes after them.", "substrate": {"formula": "BiGaO3", "space_group": "Pcca", "lattice_lengths_A": [5.413, 5.143, 9.878], "face": "(100)", "cells_in_the_ending": 1, "outer_planes_before_relaxing": "O, O₂ at 0.5 Å, Bi₂Ga₂ at 1.4 Å, O₂ at 2.2 Å", "hse06_gap_eV": 2.94, "spin_orbit_coupling_included": true, "bare_ionisation_energy_eV": 6.12, "bare_electron_affinity_eV": 3.18}, "film": {"formula": "WSi2", "space_group": "I4/mmm", "lattice_lengths_A": [3.204, 3.204, 7.795], "face": "(001)", "cells_in_the_ending": 1, "outer_planes_before_relaxing": "Si, W at 1.3 Å, Si at 2.6 Å", "bare_work_function_eV": 4.63}, "fit": "10 cells of WSi₂(001) on 2 of BiGaO₃(100), with [3-10] along [001], in 101.6 Å² and 230 atoms; the film is strained by +1.5% and −2.5% in the plane and +0.4% along its normal", "values": {"electron_barrier_eV": 0.34, "hole_barrier_eV": 2.6, "work_of_separation_J_per_m2": 2.38, "shortest_distance_across_A": 1.62, "interface_dipole_eV": 1.11}, "standard_errors": {}, "definitions": {"electron_barrier_eV": "The substrate's conduction edge less the Fermi level.", "hole_barrier_eV": "The Fermi level less the substrate's valence edge.", "work_of_separation_J_per_m2": "The energy to part the interface into two relaxed slabs, with the film still strained.", "shortest_distance_across_A": "The shortest distance between an atom of the substrate and one of the film.", "interface_dipole_eV": "How far joining raises the film's levels against the substrate's, from where a common vacuum level puts them."}, "search": ["the learned potential PET-MAD, with D3's dispersion, relaxed 32 placings, and has a work of separation of 2.18 J/m² for this one", "BiGaO₃ ends, before relaxing and in one cell of its face, in O, O₂ at 0.5 Å, Bi₂Ga₂ at 1.4 Å, O₂ at 2.2 Å", "WSi₂ ends, before relaxing and in one cell of its face, in Si, W at 1.3 Å, Si at 2.6 Å"], "other_endings": [], "bonding": "shortest distance across 1.62 Å (Si–O, the film's atom first); contacts within 1.17 times their covalent radii and 0.7 Å of both atoms' shortest: Si–O 5.9 per nm² at 1.62–1.69 Å, Si–Ga 1.0 per nm² at 2.51 Å, Si–Bi 3.9 per nm² at 2.68–2.98 Å, W–Bi 1.0 per nm² at 2.96 Å", "structure": {"cell_A": [[0.0, 9.878, 0.0], [-10.286, 0.0, 0.0], [0.0, 0.0, 43.2]], "symbols": "O O O Bi Bi Ga Ga O O O O O O Bi Bi Ga Ga O O O O O O Bi Bi Ga Ga O O O O O O Bi Bi Ga Ga O O O O O O Bi Bi Ga Ga O O O O O O Bi Bi Ga Ga O O O O O O Bi Bi Ga Ga O O O O O O Bi Bi Ga Ga O O O O O O Bi Bi Ga Ga O O O O O O Bi Bi Ga Ga O O O O O O Bi Bi Ga Ga O O O O O O Bi Bi Ga Ga O O O O O O Bi Bi Ga Ga O O O O O O Bi Bi Ga Ga O O O Si W Si Si W Si Si W Si Si W Si Si W Si Si W Si Si W Si Si W Si Si W Si Si W Si Si W Si Si W Si Si W Si Si W Si Si W Si Si W Si Si W Si Si W Si Si W Si Si W Si Si W Si Si W Si Si W Si Si W Si Si W Si Si W Si Si W Si Si W Si Si W Si Si W Si", "substrate_atoms": 140, "positions_from_the_learned_potential_A": [[-2.03, 6.97, 6.65], [-3.49, 9.65, 6.67], [-1.46, 4.16, 6.54], [-4.88, 1.04, 7.43], [-5.5, 5.83, 7.0], [-2.39, 3.91, 8.07], [-2.48, 8.46, 7.57], [-0.93, 9.35, 8.18], [-4.17, 4.08, 8.25], [-1.74, 2.42, 8.94], [-3.19, 7.8, 9.17], [-4.06, 0.72, 9.42], [-1.45, 5.31, 9.15], [-5.11, 8.76, 10.16], [-5.1, 3.75, 10.22], [-2.58, 6.41, 10.23], [-2.55, 1.41, 10.26], [-1.23, 0.48, 11.1], [-4.06, 5.54, 10.91], [-3.31, 2.52, 11.55], [-1.82, 7.3, 11.67], [-3.96, 9.37, 12.08], [-1.19, 4.44, 12.08], [-5.14, 1.13, 12.92], [-5.14, 6.06, 12.92], [-2.57, 3.55, 12.92], [-2.57, 8.49, 12.92], [-1.19, 9.37, 13.76], [-3.96, 4.44, 13.76], [-1.85, 2.47, 14.27], [-3.29, 7.41, 14.27], [-3.96, 0.5, 14.78], [-1.19, 5.44, 14.78], [-5.14, 8.75, 15.63], [-5.14, 3.81, 15.63], [-2.57, 6.33, 15.63], [-2.57, 1.39, 15.63], [-1.19, 0.5, 16.47], [-3.96, 5.44, 16.47], [-3.29, 2.47, 16.98], [-1.85, 7.41, 16.98], [-3.96, 9.37, 17.49], [-1.19, 4.44, 17.49], [-5.14, 1.13, 18.33], [-5.14, 6.06, 18.33], [-2.57, 3.55, 18.33], [-2.57, 8.49, 18.33], [-1.19, 9.37, 19.17], [-3.96, 4.44, 19.17], [-1.9, 2.6, 19.89], [-3.26, 7.39, 19.65], [-4.1, 0.8, 20.32], [-1.04, 5.59, 20.39], [-5.1, 8.82, 21.07], [-5.05, 3.89, 21.07], [-2.59, 6.38, 21.04], [-2.66, 1.49, 21.24], [-1.48, 0.34, 22.09], [-3.91, 5.47, 21.89], [-3.19, 2.62, 22.74], [-2.04, 7.52, 22.45], [-4.11, 9.84, 22.89], [-0.82, 4.39, 23.03], [-5.16, 1.66, 23.67], [-4.96, 6.11, 24.03], [-2.1, 3.49, 24.04], [-2.52, 9.03, 23.45], [-1.05, 9.3, 24.64], [-2.8, 5.16, 24.69], [-3.59, 8.12, 24.74], [-7.17, 6.97, 6.65], [-8.63, 9.65, 6.67], [-6.61, 4.16, 6.54], [-10.03, 1.04, 7.43], [-0.36, 5.83, 7.0], [-7.54, 3.91, 8.07], [-7.62, 8.46, 7.57], [-6.07, 9.35, 8.18], [-9.31, 4.08, 8.25], [-6.88, 2.42, 8.94], [-8.33, 7.8, 9.17], [-9.2, 0.72, 9.42], [-6.6, 5.31, 9.15], [-10.25, 8.76, 10.16], [-10.24, 3.75, 10.22], [-7.72, 6.41, 10.23], [-7.69, 1.41, 10.26], [-6.37, 0.48, 11.1], [-9.2, 5.54, 10.91], [-8.45, 2.52, 11.55], [-6.96, 7.3, 11.67], [-9.1, 9.37, 12.08], [-6.33, 4.44, 12.08], [0.0, 1.13, 12.92], [0.0, 6.06, 12.92], [-7.71, 3.55, 12.92], [-7.71, 8.49, 12.92], [-6.33, 9.37, 13.76], [-9.1, 4.44, 13.76], [-7.0, 2.47, 14.27], [-8.43, 7.41, 14.27], [-9.1, 0.5, 14.78], [-6.33, 5.44, 14.78], [0.0, 8.75, 15.63], [0.0, 3.81, 15.63], [-7.71, 6.33, 15.63], [-7.71, 1.39, 15.63], [-6.33, 0.5, 16.47], [-9.1, 5.44, 16.47], [-8.43, 2.47, 16.98], [-7.0, 7.41, 16.98], [-9.1, 9.37, 17.49], [-6.33, 4.44, 17.49], [0.0, 1.13, 18.33], [0.0, 6.06, 18.33], [-7.71, 3.55, 18.33], [-7.71, 8.49, 18.33], [-6.33, 9.37, 19.17], [-9.1, 4.44, 19.17], [-6.98, 2.39, 19.62], [-8.47, 7.39, 19.68], [-9.23, 0.55, 20.27], [-6.34, 5.35, 20.16], [-0.09, 8.79, 21.08], [-0.05, 3.74, 21.0], [-7.63, 6.37, 20.98], [-7.71, 1.34, 20.94], [-6.67, 0.2, 21.98], [-8.73, 5.32, 22.11], [-8.41, 2.49, 22.21], [-6.74, 7.48, 22.13], [-9.22, 9.03, 23.05], [-6.12, 4.38, 23.04], [-9.8, 1.15, 24.15], [-0.11, 6.42, 23.47], [-7.87, 3.97, 23.13], [-7.42, 8.8, 23.32], [-7.46, 0.46, 24.6], [-8.78, 3.53, 24.65], [-6.87, 7.53, 24.67], [-5.77, 4.42, 36.66], [-7.83, 5.41, 35.36], [-5.77, 4.42, 34.11], [-7.83, 5.4, 32.81], [-5.77, 4.42, 31.51], [-7.83, 5.4, 30.2], [-5.78, 4.42, 28.9], [-7.82, 5.43, 27.65], [-5.76, 4.42, 26.33], [-2.68, 5.4, 36.66], [-4.74, 6.39, 35.36], [-2.68, 5.4, 34.11], [-4.74, 6.39, 32.81], [-2.68, 5.4, 31.51], [-4.75, 6.39, 30.21], [-2.69, 5.39, 28.93], [-4.75, 6.4, 27.64], [-2.68, 5.37, 26.35], [-9.88, 6.39, 36.66], [-1.65, 7.38, 35.36], [-9.88, 6.39, 34.11], [-1.65, 7.38, 32.81], [-9.88, 6.39, 31.51], [-1.65, 7.38, 30.21], [-9.88, 6.39, 28.88], [-1.66, 7.34, 27.69], [-9.91, 6.34, 26.25], [-4.74, 1.45, 36.66], [-6.8, 2.44, 35.36], [-4.74, 1.45, 34.11], [-6.8, 2.44, 32.81], [-4.74, 1.45, 31.51], [-6.8, 2.44, 30.2], [-4.74, 1.45, 28.91], [-6.77, 2.44, 27.63], [-4.65, 1.4, 26.31], [-1.65, 2.44, 36.66], [-3.71, 3.43, 35.36], [-1.65, 2.44, 34.11], [-3.71, 3.43, 32.81], [-1.65, 2.44, 31.51], [-3.71, 3.43, 30.21], [-1.64, 2.43, 28.88], [-3.73, 3.42, 27.67], [-1.71, 2.49, 26.26], [-8.85, 3.43, 36.66], [-0.63, 4.42, 35.36], [-8.85, 3.43, 34.11], [-0.63, 4.42, 32.81], [-8.85, 3.43, 31.51], [-0.62, 4.41, 30.2], [-8.85, 3.41, 28.87], [-0.63, 4.4, 27.65], [-8.79, 3.53, 26.29], [-3.71, 8.37, 36.66], [-5.77, 9.36, 35.36], [-3.71, 8.37, 34.11], [-5.77, 9.35, 32.81], [-3.71, 8.37, 31.51], [-5.77, 9.36, 30.21], [-3.7, 8.36, 28.93], [-5.73, 9.36, 27.69], [-3.66, 8.34, 26.35], [-0.62, 9.36, 36.66], [-2.68, 0.47, 35.36], [-0.62, 9.36, 34.11], [-2.68, 0.46, 32.81], [-0.63, 9.36, 31.51], [-2.68, 0.47, 30.21], [-0.62, 9.37, 28.88], [-2.68, 0.48, 27.67], [-0.81, 9.25, 26.29], [-7.82, 0.47, 36.66], [-9.88, 1.45, 35.36], [-7.82, 0.47, 34.11], [-9.88, 1.45, 32.81], [-7.83, 0.47, 31.51], [-9.88, 1.45, 30.19], [-7.83, 0.47, 28.87], [-9.88, 1.44, 27.46], [-7.65, 0.41, 26.28], [-6.79, 7.38, 36.66], [-8.85, 8.37, 35.36], [-6.8, 7.38, 34.11], [-8.85, 8.37, 32.81], [-6.8, 7.38, 31.51], [-8.86, 8.37, 30.2], [-6.81, 7.4, 28.91], [-8.89, 8.37, 27.63], [-6.88, 7.5, 26.32]], "relaxed_positions_A": [[-2.03, 6.97, 6.65], [-3.49, 9.65, 6.67], [-1.46, 4.16, 6.54], [-4.88, 1.04, 7.43], [-5.5, 5.83, 7.0], [-2.39, 3.91, 8.07], [-2.48, 8.46, 7.57], [-0.93, 9.35, 8.18], [-4.17, 4.08, 8.25], [-1.74, 2.42, 8.94], [-3.19, 7.8, 9.17], [-4.06, 0.72, 9.42], [-1.45, 5.31, 9.15], [-5.11, 8.76, 10.16], [-5.1, 3.75, 10.22], [-2.58, 6.41, 10.23], [-2.55, 1.41, 10.26], [-1.23, 0.48, 11.1], [-4.06, 5.54, 10.91], [-3.31, 2.52, 11.55], [-1.82, 7.3, 11.67], [-3.96, 9.37, 12.08], [-1.19, 4.44, 12.08], [-5.14, 1.13, 12.92], [-5.14, 6.06, 12.92], [-2.57, 3.55, 12.92], [-2.57, 8.49, 12.92], [-1.19, 9.37, 13.76], [-3.96, 4.44, 13.76], [-1.85, 2.47, 14.27], [-3.29, 7.41, 14.27], [-3.96, 0.5, 14.78], [-1.19, 5.44, 14.78], [-5.14, 8.75, 15.63], [-5.14, 3.81, 15.63], [-2.57, 6.33, 15.63], [-2.57, 1.39, 15.63], [-1.19, 0.5, 16.47], [-3.96, 5.44, 16.47], [-3.29, 2.47, 16.98], [-1.85, 7.41, 16.98], [-3.96, 9.37, 17.49], [-1.19, 4.44, 17.49], [-5.14, 1.13, 18.33], [-5.14, 6.06, 18.33], [-2.57, 3.55, 18.33], [-2.57, 8.49, 18.33], [-1.19, 9.37, 19.17], [-3.96, 4.44, 19.17], [-1.91, 2.58, 19.86], [-3.31, 7.33, 19.56], [-4.14, 0.87, 20.35], [-1.03, 5.62, 20.37], [-5.1, 8.87, 21.1], [-5.06, 3.89, 21.07], [-2.6, 6.4, 20.99], [-2.69, 1.56, 21.25], [-1.5, 0.43, 22.11], [-3.85, 5.43, 21.87], [-3.25, 2.65, 22.73], [-2.14, 7.74, 22.19], [-4.18, 9.85, 22.94], [-0.7, 4.22, 23.07], [-5.26, 1.63, 23.77], [-4.91, 6.09, 23.96], [-2.1, 3.45, 24.0], [-2.52, 9.09, 23.41], [-1.02, 9.36, 24.62], [-2.7, 5.15, 24.7], [-3.45, 8.11, 24.74], [-7.17, 6.97, 6.65], [-8.63, 9.65, 6.67], [-6.61, 4.16, 6.54], [-10.03, 1.04, 7.43], [-0.36, 5.83, 7.0], [-7.54, 3.91, 8.07], [-7.62, 8.46, 7.57], [-6.07, 9.35, 8.18], [-9.31, 4.08, 8.25], [-6.88, 2.42, 8.94], [-8.33, 7.8, 9.17], [-9.2, 0.72, 9.42], [-6.6, 5.31, 9.15], [-10.25, 8.76, 10.16], [-10.24, 3.75, 10.22], [-7.72, 6.41, 10.23], [-7.69, 1.41, 10.26], [-6.37, 0.48, 11.1], [-9.2, 5.54, 10.91], [-8.45, 2.52, 11.55], [-6.96, 7.3, 11.67], [-9.1, 9.37, 12.08], [-6.33, 4.44, 12.08], [0.0, 1.13, 12.92], [0.0, 6.06, 12.92], [-7.71, 3.55, 12.92], [-7.71, 8.49, 12.92], [-6.33, 9.37, 13.76], [-9.1, 4.44, 13.76], [-7.0, 2.47, 14.27], [-8.43, 7.41, 14.27], [-9.1, 0.5, 14.78], [-6.33, 5.44, 14.78], [0.0, 8.75, 15.63], [0.0, 3.81, 15.63], [-7.71, 6.33, 15.63], [-7.71, 1.39, 15.63], [-6.33, 0.5, 16.47], [-9.1, 5.44, 16.47], [-8.43, 2.47, 16.98], [-7.0, 7.41, 16.98], [-9.1, 9.37, 17.49], [-6.33, 4.44, 17.49], [0.0, 1.13, 18.33], [0.0, 6.06, 18.33], [-7.71, 3.55, 18.33], [-7.71, 8.49, 18.33], [-6.33, 9.37, 19.17], [-9.1, 4.44, 19.17], [-6.96, 2.34, 19.55], [-8.45, 7.41, 19.7], [-9.28, 0.62, 20.3], [-6.37, 5.36, 20.16], [-0.16, 8.82, 21.13], [-0.06, 3.74, 21.02], [-7.62, 6.41, 21.01], [-7.71, 1.36, 20.93], [-6.76, 0.15, 21.96], [-8.79, 5.45, 22.17], [-8.36, 2.67, 22.04], [-6.6, 7.43, 22.16], [-9.21, 8.39, 23.07], [-6.14, 4.49, 22.97], [-9.89, 1.35, 24.34], [-0.11, 6.43, 23.65], [-7.89, 4.06, 23.1], [-7.43, 8.66, 23.36], [-7.3, 0.3, 24.6], [-8.67, 3.48, 24.65], [-6.79, 7.41, 24.71], [-5.66, 4.36, 36.67], [-7.72, 5.35, 35.38], [-5.67, 4.36, 34.13], [-7.72, 5.35, 32.82], [-5.67, 4.36, 31.53], [-7.73, 5.34, 30.23], [-5.67, 4.38, 28.88], [-7.72, 5.37, 27.67], [-5.6, 4.41, 26.24], [-2.58, 5.35, 36.67], [-4.64, 6.34, 35.38], [-2.58, 5.35, 34.13], [-4.64, 6.34, 32.82], [-2.58, 5.35, 31.53], [-4.64, 6.34, 30.22], [-2.6, 5.34, 28.93], [-4.66, 6.38, 27.65], [-2.61, 5.34, 26.36], [-9.78, 6.34, 36.67], [-1.55, 7.33, 35.38], [-9.78, 6.34, 34.13], [-1.55, 7.32, 32.82], [-9.78, 6.34, 31.53], [-1.54, 7.32, 30.22], [-9.77, 6.33, 28.91], [-1.51, 7.28, 27.67], [-9.68, 6.26, 26.28], [-4.64, 1.4, 36.67], [-6.7, 2.39, 35.38], [-4.64, 1.4, 34.13], [-6.7, 2.38, 32.82], [-4.64, 1.4, 31.53], [-6.7, 2.39, 30.21], [-4.67, 1.4, 28.92], [-6.69, 2.4, 27.64], [-4.6, 1.35, 26.35], [-1.55, 2.39, 36.67], [-3.61, 3.37, 35.38], [-1.55, 2.39, 34.13], [-3.61, 3.37, 32.82], [-1.55, 2.39, 31.53], [-3.61, 3.37, 30.22], [-1.56, 2.39, 28.88], [-3.64, 3.36, 27.68], [-1.64, 2.42, 26.24], [-8.75, 3.37, 36.67], [-0.52, 4.36, 35.38], [-8.75, 3.37, 34.13], [-0.52, 4.36, 32.82], [-8.75, 3.37, 31.53], [-0.52, 4.36, 30.22], [-8.76, 3.33, 28.88], [-0.53, 4.34, 27.66], [-8.71, 3.53, 26.31], [-3.61, 8.31, 36.67], [-5.67, 9.3, 35.38], [-3.61, 8.31, 34.13], [-5.67, 9.3, 32.82], [-3.61, 8.31, 31.53], [-5.66, 9.3, 30.23], [-3.57, 8.29, 28.93], [-5.62, 9.26, 27.67], [-3.49, 8.31, 26.35], [-0.52, 9.3, 36.67], [-2.58, 0.41, 35.38], [-0.52, 9.3, 34.13], [-2.58, 0.41, 32.82], [-0.52, 9.3, 31.53], [-2.58, 0.42, 30.23], [-0.53, 9.34, 28.88], [-2.6, 0.44, 27.68], [-0.77, 9.22, 26.27], [-7.72, 0.41, 36.67], [-9.78, 1.4, 35.38], [-7.72, 0.41, 34.13], [-9.78, 1.4, 32.82], [-7.72, 0.41, 31.53], [-9.78, 1.39, 30.23], [-7.71, 0.42, 28.88], [-9.77, 1.36, 27.3], [-7.56, 0.34, 26.27], [-6.69, 7.32, 36.67], [-8.75, 8.31, 35.38], [-6.69, 7.32, 34.13], [-8.75, 8.31, 32.82], [-6.7, 7.32, 31.53], [-8.76, 8.32, 30.21], [-6.73, 7.35, 28.93], [-8.8, 8.33, 27.65], [-6.83, 7.34, 26.36]], "largest_force_eV_per_A": 0.074}, "notes_on_the_results": {"warnings": ["The interface has rearranged, moving an atom of O in BiGaO₃ by 1.7 Å. The work includes that, and another search could end elsewhere."]}, "run_times": ["structure search with the learned potential PET-MAD and D3 (230 atoms): 967 s on 16 vCPUs (AMD EPYC).", "r²SCAN+rVV10 potentials and edges of a bulk crystal in our DFT code (20 atoms): 7 s on 16 vCPUs (AMD EPYC).", "HSE06 band edges of a bulk crystal in our DFT code (20 atoms): 26 s on 60 vCPUs (AMD EPYC).", "r²SCAN+rVV10 relaxation of a slab in our DFT code, 3 runs (90 to 230 atoms): 89 to 893 s each on 16 vCPUs (AMD EPYC, Intel Xeon).", "r²SCAN+rVV10 single point of a slab in our DFT code (230 atoms): 491 s on 60 vCPUs (Intel Xeon).", "r²SCAN+rVV10 single point of a slab in our DFT code, 2 runs (90 to 140 atoms): 78 to 176 s each on 16 vCPUs (AMD EPYC)."]}